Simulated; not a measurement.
{"reaction": "TiH(CH3)Cl2 + H2 → TiH2(CH3)Cl + HCl", "what": "Hydrogenolysis in the gas: one H of H2 takes the place of Cl on Ti, and that leaves with the other.", "about": "One reaction of two uncharged molecules in the gas. The first is a precursor for atomic layer or chemical vapour deposition, a fragment of one or the product of its earlier exchanges, and the other a co-reactant, etchant, by-product or radical that it may meet. Such reactions run where doses overlap, and are only analogues of those on a surface. The reaction was listed by rule, so the same pair may react faster in another way, and its molecules may never have been made. Each is taken as a monomer, though some, such as BH3 and many of Al's, dimerise. Formulas show which atoms are joined, and no multiple bonds.", "method": {"program": "PySCF 2.15.1, in Gaussian basis sets with density fitting. Elements beyond Kr have scalar-relativistic core potentials, and lighter ones no relativity.", "search": "The learned potential OrbMol-v2 searched each molecule's shapes, conformers and spins. It sought the path from random guesses with the bonds half made, and by drawing the free molecules together, and followed each saddle down on both sides. Isomers of one complex are taken to interconvert freely.", "structures": "The lowest few forms of each molecule and the lowest path's saddles were relaxed in ωB97X-D3(BJ), in def2-TZVP with def2-SVP on C and H. So were that path's intermediates, and the reactants' complex and the deepest one where the potential binds them by over 34 kJ/mol, in one whole spin. That functional also gave the harmonic vibrations (by finite differences), the dipoles, the Mayer bond orders and the Hirshfeld charges, whose free atoms are spherical, spin-restricted Hartree–Fock ones.", "energies": "Single points on those structures in def2-TZVPD, with no counterpoise correction. ωB97M-V is the main method, and each molecule has the spin that is lowest in it. Open shells are unrestricted, and so is a singlet saddle, pair's complex or molecule with a partly filled d shell, where ωB97X-D3(BJ) finds that lower. Those states were tested for stability only in that functional, from which the others start. The d⁰ molecules of Cr, Ru and Os were tested too, unless a doubt says otherwise, but are taken as open shells only where all four functionals prefer that by 8 kJ/mol or more, since exact exchange favours it. Other singlet molecules are restricted and untested. r²SCAN has no exact exchange, and usually puts barriers too low. Spin–orbit coupling is left out, but for the levels of free O, OH and halogen atoms, which are from separate first-order PBE0 runs in our DFT code.", "CCSD(T)": "On restricted Hartree–Fock orbitals with a frozen core, in def2-TZVPP, plus MP2's change on going to def2-QZVPP. It isn't extrapolated to a complete basis. Transition metals' outer s and p shells, and the d shells of Ga to Br and In to I, are correlated in these valence bases with no counterpoise correction, which overbinds their saddles and complexes (by up to 26 kJ/mol, or 39%, in a few tests in MP2).", "thermal_terms": "Ideal gases at 1 bar, of rigid rotors with unscaled harmonic vibrations, each in one conformer. The entropy of modes under about 100 cm⁻¹ is damped by Grimme's formula. All the methods share these terms.", "rates": "Transition-state theory from the free reactants over each saddle, with Eckart's tunnelling. That is in series with their meeting, as hard spheres 5 Å across, and with the products' parting, by detailed balance with such a meeting (or for a single product, with its falling apart at kT/h). They're forward rates, in the limit of high pressure, with any complex in a steady state. An error of 10 kJ/mol changes one eightfold at 300 °C. The shared entropies' error can be tenfold too, and isn't in the spread."}, "known_errors": ["Against measurements on small molecules, ωB97M-V missed three of our five marks. Its reaction enthalpies are off by 7 kJ/mol on average (8%) in 27 cases with no transition metal, which passed, and by 20 (24%) in 14 with one, which missed. Its 16 rates of abstraction are off threefold on average, which passed. Its 12 other rates are off twentyfold, and their changes between like cases by 106%, which missed. The worst are its only two of transition metals: Ti(NMe2)4 with NH3 is ten million times too slow, for no known reason, and Fe(CO)4 with H2, which changes spin, 20,000 times too fast. Its 20 activation energies are off by 7 kJ/mol (42%), which missed. In that order CCSD(T), which lacks that Ti case, is off by 6%, 16%, elevenfold, eightfold and 21%. Four more cases have no calculated rate. Nearly all the rates are of silanes and germanes, and none is of Mo, W, Ru, Rh or Ir, nor of an exchange between centres, a silylation, an addition to an oxo or a transfer of O.", "In 47 random cases with a rate, most of them small, a separate search from other random starts gave one over ten times higher in 1 (2%), by 300,000 times, and over ten times lower in 2.", "DFT refines only the potential's lowest saddle for a stage, unless that fails. "], "molecules": {"TiH(CH3)Cl2": {"spin": "singlet", "reacting_bonds": ["Ti–Cl 2.18 Å, order 1.11"], "dipole_D": 1.76, "symmetry_number": 1}, "H2": {"spin": "singlet", "reacting_bonds": ["H–H 0.76 Å, order 1.00"], "dipole_D": 0.0, "symmetry_number": 2}, "TiH2(CH3)Cl": {"spin": "singlet", "reacting_bonds": ["Ti–H 1.69 Å, order 0.97"], "dipole_D": 1.73, "symmetry_number": 1}, "HCl": {"spin": "singlet", "reacting_bonds": ["H–Cl 1.28 Å, order 0.99"], "dipole_D": 1.26, "symmetry_number": 1}}, "reaction_enthalpy_at_298_K_kJ_mol": {"ωB97M-V": 188.2, "PW6B95-D3(BJ)": 197.9, "PBE0-D3(BJ)": 194.9, "r²SCAN-D4": 207.9, "CCSD(T)": 200.7, "range": "19.7 kJ/mol, 10% of their mean size", "signs": "agree"}, "of_which_zero_point_kJ_mol": 1.6, "reaction_entropy_at_298_K_J_mol_K": 28.4, "ωB97M-V_reaction_free_energy_at_1_bar_kJ_mol": {"100 °C": 177.6, "200 °C": 175.0, "300 °C": 172.5, "400 °C": 170.0}, "paths": [{"whole_spin": "singlet", "tries": 64, "path": "The lowest found. A lower one may exist.", "stages": [{"no_barrier": "On the potential the free products can fall together into the reactants' complex with no barrier. ωB97X-D3(BJ) single points at 22 places on that approach, from +1 to -204 kJ/mol over those molecules in their lowest spins, show none over 4 kJ/mol, though one between two of them wouldn't show, and that functional and basis tend to bind more than ωB97M-V does."}]}], "rates": {"no_saddle": "The methods enter only by the reaction's free energy, so their agreement says nothing of the rate's error.", "°C": [100, 200, 300, 400], "log10_rate_constant_cm3_per_molecule_and_s": {"ωB97M-V": [-34.2, -28.6, -25.0, -22.4], "PW6B95-D3(BJ)": [-35.6, -29.7, -25.9, -23.2], "PBE0-D3(BJ)": [-35.2, -29.4, -25.6, -23.0], "r²SCAN-D4": [-37.0, -30.8, -26.8, -24.0], "CCSD(T)": [-36.0, -30.0, -26.1, -23.4], "range": [2.8, 2.2, 1.8, 1.6]}, "ωB97M-V_log10_chance_per_collision": [-25.4, -19.9, -16.3, -13.8], "ωB97M-V_limited_at_300_°C_by": "the products' parting, so this is only a ceiling, and the need to line up can make the real rate far lower"}, "run_times": ["search over shapes, conformers and spins, with the learned potential OrbMol-v2, 4 runs (2 to 8 atoms): 10 to 28 s each on 4 vCPUs (AMD EPYC, Intel Xeon).", "ωB97X-D3(BJ) relaxations and vibrations, and single points in four functionals, in PySCF (8 atoms): 135 s on 8 vCPUs (AMD EPYC).", "ωB97X-D3(BJ) relaxations and vibrations, and single points in four functionals, in PySCF, 3 runs (2 to 8 atoms): 8 to 219 s each on 4 vCPUs (AMD EPYC, Intel Xeon).", "search for a reaction's path, with the learned potential OrbMol-v2 (10 atoms): 316 s on 16 vCPUs (AMD EPYC).", "ωB97X-D3(BJ) single points along a path, in PySCF (10 atoms): 187 s on 8 vCPUs (AMD EPYC).", "CCSD(T) in a triple-zeta basis, and MP2 in that and a quadruple-zeta one, in PySCF, 2 runs (8 atoms): 179 to 234 s each on 8 vCPUs (AMD EPYC).", "CCSD(T) in a triple-zeta basis, and MP2 in that and a quadruple-zeta one, in PySCF, 2 runs (2 atoms): 4 s each on 4 vCPUs (AMD EPYC)."]}